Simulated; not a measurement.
{"formula": "PbRuF7", "space_group": "P-1", "property": "altermagnetism and spin splitting", "method": {"name": "r²SCAN+rVV10", "program": "dft", "known_error": "Its classing of a given order agreed with a second analysis for all 137 antiferromagnets in our tests, so it is as sure as the calculated order and structure."}, "notes": ["These values belong to the calculated collinear order, which may well not be the real one, and another order would have others.", "The values leave out spin–orbit coupling.", "The remaining notes are on the crystal's structure and ground state.", "Without a U, the gap in r²SCAN+rVV10 of a compound with moments on an open d shell can be several times too narrow.", "The magnetic orders were compared without spin–orbit coupling, which is strong on Ru, and can change which is lowest.", "r²SCAN+rVV10 can choose the wrong magnetic order, or give one to a crystal that really has none."], "structure": {"cell": {"a": 4.646, "b": 7.303, "c": 7.463, "alpha": 106.45, "beta": 102.13, "gamma": 90.54}, "sites": [["Pb", "2i", 0.1702, 0.3517, 0.2925], ["Ru", "2i", 0.3509, 0.1848, 0.7831], ["F", "2i", 0.0519, 0.0573, 0.842], ["F", "2i", 0.1128, 0.1848, 0.5464], ["F", "2i", 0.2107, 0.4186, 0.8998], ["F", "2i", 0.2815, 0.5661, 0.5922], ["F", "2i", 0.3474, 0.685, 0.2735], ["F", "2i", 0.4153, 0.803, 0.9774], ["F", "2i", 0.484, 0.9501, 0.6707]], "relaxed_in": "r²SCAN+rVV10", "starting_structure": "a guess, made by putting other elements into another crystal's structure, and relaxing or resizing it with learned potentials"}, "values": {"is_altermagnet": false, "largest_spin_moment_within_a_sphere_μB": 1.6}, "ground_state": {"method": "r²SCAN+rVV10", "program": "dft", "energy_above_hull_meV_per_atom": 0, "magnetic_order": "antiferromagnetic"}, "notes_on_the_results": {"notes": ["In the calculated order, spins are opposed in all of the Ru–Ru pairs at 4.65 Å and in all at 4.78 Å. The real crystal's pattern can be another.", "It isn't an altermagnet, since a translation takes one spin's atoms to the other's, which makes the two spins' bands the same at every k-point. None of the orders that were searched is one."]}}